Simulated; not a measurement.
{"series": "The ideal strength of Co2Si-type crystals in shear on (0 1 0) along [1 0 0]", "what_changes": "the crystal", "about": "These values are gathered from the members' own records, and the series may have further members that aren't given here. A pair of members is compared in the methods that have both. The methods disagree on it if two put it in opposite orders, each by more than any stated margin, and it's otherwise too close to tell if one is within that margin. Signs are counted likewise. A percentage is null where the mean size is within the margin. Agreement between methods doesn't show that they're right.", "quantities": [{"quantity": "the peak stress, in GPa", "methods_and_checks": ["The ideal strength is the first peak of the true stress against the engineering strain, along a path that keeps the cell's periodicity and the symmetry that the load leaves. It is an upper bound for a crystal with no defects, and real ones usually fail far below it. Each functional followed its own path in VASP 6.6.1 (a patched build). On the cases calculated so far, the main method missed its check against published measurements, most of them taken from abstracts or at second hand: a crystal's lowest limit in shear differed from the stress at an indenter's first pop-in by 38% (1.9 GPa) at the median of 22 crystals, and was the higher in 12, and the order was right in 83% of the pairs whose measurements differ by over 30%."], "members": [{"member": "Co2Si-type Ni2Si", "r2SCAN": 6.95, "PBEsol": 6.45, "RPBE": 5.86}, {"member": "Co2Si-type Rh2Si", "r2SCAN": 13.7, "PBEsol": 13.5, "RPBE": 12.0}], "agreement": {"margin": 0.2, "all methods": {"on_each_member's_sign": {"agree": 2, "disagree": 0}, "on_each_pair's_order": {"agree": 1, "disagree": 0}}, "PBEsol against r2SCAN": {"on_each_member's_sign": {"agree": 2, "disagree": 0}, "on_each_pair's_order": {"agree": 1, "disagree": 0}, "mean_difference": -0.35, "mean_absolute_difference_as_percent_of_the_mean_size": 3.4, "mean_absolute_difference_in_changes_between_members_as_percent_of_their_mean_size": 4.4}, "RPBE against r2SCAN": {"on_each_member's_sign": {"agree": 2, "disagree": 0}, "on_each_pair's_order": {"agree": 1, "disagree": 0}, "mean_difference": -1.39, "mean_absolute_difference_as_percent_of_the_mean_size": 13.5, "mean_absolute_difference_in_changes_between_members_as_percent_of_their_mean_size": 9.0}}}, {"quantity": "the strain at the peak, in per cent", "methods_and_checks": ["The ideal strength is the first peak of the true stress against the engineering strain, along a path that keeps the cell's periodicity and the symmetry that the load leaves. It is an upper bound for a crystal with no defects, and real ones usually fail far below it. Each functional followed its own path in VASP 6.6.1 (a patched build). On the cases calculated so far, the main method missed its check against published measurements, most of them taken from abstracts or at second hand: a crystal's lowest limit in shear differed from the stress at an indenter's first pop-in by 38% (1.9 GPa) at the median of 22 crystals, and was the higher in 12, and the order was right in 83% of the pairs whose measurements differ by over 30%."], "members": [{"member": "Co2Si-type Ni2Si", "r2SCAN": 13.1, "PBEsol": 19.7, "RPBE": 17.5}, {"member": "Co2Si-type Rh2Si", "r2SCAN": 14.0, "PBEsol": 13.4, "RPBE": 14.0}], "agreement": {"margin": 2.0, "all methods": {"on_each_member's_sign": {"agree": 2, "disagree": 0}, "on_each_pair's_order": {"agree": 0, "disagree": 0, "too_close_to_tell": 1}}, "PBEsol against r2SCAN": {"on_each_member's_sign": {"agree": 2, "disagree": 0}, "on_each_pair's_order": {"agree": 0, "disagree": 0, "too_close_to_tell": 1}, "mean_difference": 3.0, "mean_absolute_difference_as_percent_of_the_mean_size": 26.6, "mean_absolute_difference_in_changes_between_members_as_percent_of_their_mean_size": null}, "RPBE against r2SCAN": {"on_each_member's_sign": {"agree": 2, "disagree": 0}, "on_each_pair's_order": {"agree": 0, "disagree": 0, "too_close_to_tell": 1}, "mean_difference": 2.2, "mean_absolute_difference_as_percent_of_the_mean_size": 16.2, "mean_absolute_difference_in_changes_between_members_as_percent_of_their_mean_size": null}}}]}